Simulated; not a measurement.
{"formula": "Ti3TaIr12", "space_group": "P4/mmm", "property": "orbital make-up of the electronic states", "method": {"name": "r²SCAN, with Löwdin's projections of the states", "program": "our DFT code", "known_error": "In our tests on 61 crystals, our DFT code and VASP agreed within 0.05 eV on a centre and 1 point on a share nine times in ten, but another choice of orbitals often changes a share by 10 to 60% of itself, and typically moves a centre by 0.1 eV, or by 0.3 for an early metal's d and 0.7 for a metal's p."}, "notes": ["Our DFT code projects the states on free atoms' orbitals, made orthogonal by Löwdin's method, and our own script averages over energy, so counts and shares are approximate.", "A shell's centre is the mean energy of the middle 80% of its filled states, over all its element's atoms, and its marks are the means around their 10% and 90% points. Its count includes its share of the bonds, so a formally empty shell has one too.", "Energies are from the Fermi level, and states are counted down to −12 eV, or −17 for Ti 3d and Ta 5d. A shell may have gaps between its marks, so its centre is a mean and needn't be a level. Weight in a distant band can pull a mark far out, and the centre too.", "Densities of states are of both spins, and are converged to about 5%, except beside narrow peaks and in dips. Those at the Fermi level are averaged over about 0.1 eV, so beside a steep edge they take in its tail.", "The rest of the states lies in shells that aren't named, such as most elements' outer s, or in no orbital, as between the atoms. Most metals' empty p shells aren't projected on, so their neighbours' counts and shares take in part of that weight.", "These states are calculated without spin–orbit coupling, which would split Ir 5d and Ta 5d."], "values": {"filled_shells": {"Ti 3d": {"electrons_per_atom": 2.8, "centre_eV": -2.61, "lower_mark_eV": -5.8, "upper_mark_eV": -0.5}, "Ta 5d": {"electrons_per_atom": 3.9, "centre_eV": -3.75, "lower_mark_eV": -6.6, "upper_mark_eV": -0.9}, "Ir 5d": {"electrons_per_atom": 7.9, "centre_eV": -3.37, "lower_mark_eV": -5.9, "upper_mark_eV": -0.9}}, "states_at_the_fermi_level_per_eV_per_atom": 0.55, "mean_states_per_eV_per_atom_in_ranges_from_the_fermi_level": {"−1.5 to 0 eV": 1.04, "−0.3 to 0 eV": 0.69, "0 to 0.3 eV": 0.46, "0 to 1.5 eV": 0.4}, "shares_at_the_fermi_level_percent": {"Ir 5d": 75, "Ti 3d": 9, "Ta 5d": 2, "the rest": 14}, "states_at_the_fermi_level_per_eV_per_atom_of_its_element": {"Ti 3d": 0.28, "Ta 5d": 0.2, "Ir 5d": 0.55}}, "structure": {"cell": {"a": 3.865, "c": 15.442}, "sites": [["Ti", "1a", 0, 0, 0], ["Ti", "2g", 0, 0, 0.2472], ["Ta", "1b", 0, 0, 0.5], ["Ir", "1c", 0.5, 0.5, 0], ["Ir", "1d", 0.5, 0.5, 0.5], ["Ir", "2h", 0.5, 0.5, 0.2492], ["Ir", "4i", 0, 0.5, 0.1244], ["Ir", "4i", 0, 0.5, 0.3738]], "relaxed_in": "r²SCAN", "starting_structure": "a guess, made by putting other elements into another crystal's structure, and relaxing or resizing it with learned potentials"}, "ground_state": {"method": "r²SCAN", "program": "our DFT code", "energy_above_hull_meV_per_atom": 0, "magnetic_order": "none"}, "notes_on_the_results": {"notes": ["Within 1.5 eV of the Fermi level the density of states, per eV and atom and averaged over about 0.1 eV, is highest (1.39) at −1.10 eV. Within 1.5 eV of the Fermi level it is lowest (0.29) at +0.50 eV."]}, "run_times": {"this_property": ["Our DFT code, r²SCAN single point with density of states (16 atoms, 243 k-points, 1,445-point k-mesh for the density of states): 34 s on 16 vCPUs (AMD EPYC)."]}}